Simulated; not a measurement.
{"material": "I4₁/amd WB(001) on Pmn2₁ Cu₃AsS₄(110)", "family": "metals on semiconductors and insulators", "design": {"substrate": "Cu3AsS4", "film": "WB", "fit": 1}, "method": "One abrupt interface between two stoichiometric slabs in vacuum, at 0 K, with the film strained to the substrate. Indices are on the axes of each space group's standard setting. Each crystal was relaxed beforehand in r²SCAN+rVV10 in VASP. The learned potential PET-MAD ranked its faces and endings, and with D3 chose the arrangement, and but for magnetic metals and some other magnets set the film's thinning and inner displacements and each slab's far face, which DFT holds as they are. r²SCAN+rVV10 in our DFT code (PAW, 480 eV, dipole correction) relaxed up to 6 Å on each side of the interface, and the same atoms of each slab alone, for up to three pairs of endings. The values are those of the pair with the highest work of separation less the cost of its two cuts, which is the potential's less what the bare slabs gain in DFT. Band edges are those of the unstrained bulk crystals in HSE06, plus any spin–orbit shift from r²SCAN in VASP, lined up by the atoms' potentials in each slab's middle, and followed to the interface along any field there.", "check_against_measurements": {"summary": "The barriers were compared with published measurements on 249 pairs, whatever face was measured and with a pair's two barriers related by its measured gap, and were 0.45 eV off for electrons and 0.53 for holes (root mean square), with the largest misses on wide gaps. Their differences between two substrates under one metal beat predicting none, though for electrons only narrowly without the gaps of over 5 eV, but those between two metals on one substrate didn't: they were 0.44 eV off against 0.38, though 70% of those measured at 0.2 eV or more had the right sign. The works were compared with those of 62 pairs, mostly from liquid drops on ceramics or glass and then raised by 28% (the median by which the solid metals' calculated surface energies exceed their liquids' measured surface tensions), and were 0.76 J/m² too high on average, most of all on nitrides, SiC and diamond, and their differences were worse than predicting none (1.04 against 0.54 J/m²). The dipole is unchecked. Where two metals' barriers were calculated to differ by 0.65 eV or more, the measured difference was typically a third of that, so a ranking of metals is the calculation's, and may not hold in real contacts. The 25 electron barriers that were calculated at 0.6 eV or less, with 1.5 eV or more for holes, were 0.5 eV too low on average. About a fifth of the library was added after this comparison: most of its magnets, ordered alloys and semimetals, every crystal of over 24 atoms, and those with Pr, Nd or a noble gas. Eleven electron barriers with those metals, seven of them Cr's, were then 0.77 eV off, or 0.43 without Cr on BN, which was 2.2 eV too low. Three more were stopped unfinished.", "properties": {"electron barrier": {"bar": "missed, with an error in a change of substrate of 0.63 eV, against a bar of 0.40 and 1.31 for predicting no change", "least_change_taken_as_resolved": "0.65 eV"}, "hole barrier": {"bar": "missed, with an error in a change of substrate of 0.80 eV, against a bar of 0.40 and 1.71 for predicting no change", "least_change_taken_as_resolved": "0.8 eV"}}, "failed": {"a barrier's change between two metals on one substrate": "an error of 0.44 eV, against a bar of 0.40 and 0.38 for predicting no change", "work of separation": "an error in a change of 1.04 J/m², against a bar of 0.45 and 0.54 for predicting no change"}}, "known_limit": "Against measurements of liquid metals on crystals with a gap, this method's works of separation did worse than predicting no change. They are those of ideal, clean faces, and can be many times the measured ones, above all on diamond, SiC and nitrides.", "warnings": ["Nothing tests how far the two crystals would react in time, or whether this interface could be grown. Other faces, endings or oxygen contents can give very different values."], "caution": "Some of these results are doubtful; see the notes after them.", "substrate": {"formula": "Cu3AsS4", "space_group": "Pmn2_1", "lattice_lengths_A": [7.335, 6.383, 6.107], "face": "(110)", "cells_in_the_ending": 1, "outer_planes_before_relaxing": "CuS, CuS at 0.4 Å, CuS at 1.2 Å, AsS at 1.6 Å", "on_the_relaxed_bare_face": "each element's outermost atom lies at a depth of 0.0 Å for S, 0.7 Å for Cu and 1.6 Å for As", "hse06_gap_eV": 0.97, "r2scan_rvv10_gap_without_spin_orbit_coupling_eV": 0.2, "spin_orbit_coupling_included": true, "bare_ionisation_energy_eV": 5.48, "bare_electron_affinity_eV": 4.51}, "film": {"formula": "WB", "space_group": "I4_1/amd", "lattice_lengths_A": [3.123, 3.123, 16.836], "face": "(001)", "cells_in_the_ending": 1, "outer_planes_before_relaxing": "B, W at 0.7 Å, W at 2.5 Å", "on_the_relaxed_bare_face": "each element's outermost atom lies at a depth of 0.0 Å for B and 0.4 Å for W", "note": "The lattice lengths are the unstrained crystal's, and the bare levels the strained film's.", "bare_work_function_eV": 4.69}, "fit": "6 cells of WB(001) on 1 of Cu₃AsS₄(110), with [010] along [001], in 59.4 Å² and 152 atoms; the film is strained by +3.8% and −2.2% in the plane and −0.4% along its normal", "values": {"electron_barrier_eV": 0.45, "hole_barrier_eV": 0.52, "work_of_separation_J_per_m2": 1.61, "shortest_distance_across_A": 1.86, "interface_dipole_eV": -0.27}, "standard_errors": {"electron_barrier_eV": 0.2, "hole_barrier_eV": 0.2, "interface_dipole_eV": 0.2}, "definitions": {"electron_barrier_eV": "The substrate's conduction edge less the Fermi level.", "hole_barrier_eV": "The Fermi level less the substrate's valence edge.", "work_of_separation_J_per_m2": "The energy to part the interface into two relaxed slabs, with the film still strained.", "shortest_distance_across_A": "The shortest distance between an atom of the substrate and one of the film.", "interface_dipole_eV": "How far joining raises the film's levels against the substrate's, from where a common vacuum level puts them.", "standard_errors": "Rough allowances for tied endings, a field in a slab, charge in r²SCAN's bands or a semimetal's gap on the k-mesh. They aren't statistical, and leave out the method's own error."}, "search": ["the learned potential PET-MAD, with D3's dispersion, relaxed 32 placings, and has a work of separation of 1.73 J/m² for this one", "Cu₃AsS₄ ends, before relaxing and in one cell of its face, in CuS, CuS at 0.4 Å, CuS at 1.2 Å, AsS at 1.6 Å", "WB ends, before relaxing and in one cell of its face, in B, W at 0.7 Å, W at 2.5 Å"], "other_endings": [], "bonding": "shortest distance across 1.86 Å (B–S, the film's atom first); contacts within 1.17 times their covalent radii and 0.7 Å of both atoms' shortest: B–S 5.1 per nm² at 1.86–1.97 Å, B–Cu 6.7 per nm² at 2.07–2.30 Å, W–S 6.7 per nm² at 2.48–2.53 Å, W–Cu 6.7 per nm² at 2.59–2.73 Å", "structure": {"cell_A": [[6.107, 0.0, 0.0], [0.0, 9.723, 0.0], [0.0, 0.0, 50.4]], "symbols": "Cu S S Cu Cu S As S S As S Cu Cu S S Cu Cu S S Cu Cu S As S S As S Cu Cu S S Cu Cu S S Cu Cu S As S S As S Cu Cu S S Cu Cu S S Cu Cu S As S S As S Cu Cu S S Cu Cu S S Cu Cu S As S S As S Cu Cu S S Cu B W W B B W W B B W W B B W W B B W W B B W W B B W W B B W W B B W W B B W W B B W W B B W W B B W W B B W W B B W W B B W W B B W W B B W W B", "substrate_atoms": 80, "positions_from_the_learned_potential_A": [[5.86, 2.41, 7.77], [3.78, 2.03, 7.11], [0.77, 4.37, 7.58], [2.85, 3.8, 8.07], [5.82, 8.49, 8.95], [3.76, 8.4, 8.25], [3.04, 0.7, 8.71], [0.78, 0.65, 8.61], [3.89, 5.04, 9.55], [0.02, 4.95, 9.58], [0.86, 6.98, 10.03], [3.12, 7.12, 9.99], [6.07, 1.44, 10.61], [3.8, 1.43, 10.73], [0.76, 3.53, 11.13], [3.04, 3.56, 11.09], [6.1, 7.72, 12.01], [3.85, 7.72, 12.02], [0.75, 0.12, 12.33], [3.01, 0.06, 12.37], [6.06, 4.27, 13.12], [3.81, 4.24, 13.18], [3.06, 6.32, 13.57], [0.82, 6.31, 13.59], [3.87, 0.81, 14.32], [0.0, 0.79, 14.34], [0.75, 2.87, 14.73], [3.01, 2.85, 14.79], [6.06, 7.05, 15.55], [3.81, 7.0, 15.58], [0.78, 9.14, 15.92], [3.05, 9.14, 15.92], [6.1, 3.51, 16.81], [3.83, 3.51, 16.81], [0.75, 5.65, 17.15], [3.01, 5.6, 17.18], [6.06, 0.08, 17.94], [3.81, 0.05, 17.99], [3.06, 2.13, 18.39], [0.82, 2.12, 18.41], [3.87, 6.34, 19.14], [0.0, 6.33, 19.16], [0.75, 8.41, 19.55], [3.01, 8.38, 19.61], [6.06, 2.86, 20.36], [3.81, 2.81, 20.39], [0.78, 4.95, 20.73], [3.05, 4.95, 20.74], [6.1, 9.04, 21.62], [3.83, 9.04, 21.63], [0.75, 1.46, 21.96], [3.01, 1.41, 22.0], [6.06, 5.61, 22.75], [3.81, 5.59, 22.81], [3.06, 7.67, 23.2], [0.82, 7.65, 23.22], [3.87, 2.15, 23.95], [0.0, 2.14, 23.97], [0.75, 4.22, 24.36], [3.01, 4.19, 24.42], [0.02, 8.41, 25.19], [3.86, 8.38, 25.17], [0.78, 0.79, 25.61], [3.04, 0.74, 25.52], [0.01, 4.76, 26.51], [3.83, 4.81, 26.43], [0.85, 6.92, 26.71], [3.12, 6.92, 26.73], [5.93, 1.88, 27.3], [3.76, 1.47, 27.57], [3.17, 3.58, 28.2], [0.86, 3.55, 28.29], [4.24, 7.92, 28.5], [0.42, 8.12, 28.53], [1.56, 1.02, 30.55], [3.39, 0.17, 29.36], [1.02, 4.43, 30.46], [4.2, 4.56, 30.86], [1.39, 6.55, 29.96], [4.06, 7.88, 30.64], [2.64, 4.55, 43.29], [1.11, 6.17, 42.81], [2.64, 4.54, 40.99], [4.16, 6.17, 40.37], [2.64, 6.17, 39.29], [1.11, 7.79, 38.6], [2.64, 6.14, 36.83], [4.17, 4.55, 36.09], [4.17, 6.16, 35.08], [2.63, 7.78, 34.45], [4.17, 6.27, 32.68], [2.66, 7.87, 32.18], [2.64, 1.3, 43.29], [1.11, 2.92, 42.81], [2.64, 1.3, 40.99], [4.16, 2.93, 40.37], [2.64, 2.93, 39.29], [1.11, 4.55, 38.6], [2.64, 2.96, 36.81], [4.16, 1.31, 36.18], [4.16, 2.95, 35.06], [2.63, 4.57, 34.34], [4.19, 2.81, 32.67], [2.64, 4.51, 32.01], [2.64, 7.79, 43.29], [1.11, 9.41, 42.81], [2.64, 7.79, 40.99], [4.16, 9.41, 40.37], [2.64, 9.41, 39.29], [1.11, 1.31, 38.6], [2.64, 9.4, 36.85], [4.17, 7.78, 36.16], [4.16, 9.4, 35.1], [2.62, 1.31, 34.44], [4.18, 9.46, 32.68], [2.71, 1.28, 32.0], [5.69, 4.55, 43.29], [4.17, 6.17, 42.81], [5.69, 4.54, 40.99], [1.11, 6.17, 40.37], [5.69, 6.17, 39.29], [4.16, 7.79, 38.6], [5.69, 6.14, 36.83], [1.12, 4.55, 36.11], [1.11, 6.16, 35.07], [5.71, 7.77, 34.44], [1.12, 6.32, 32.42], [5.67, 7.87, 32.12], [5.69, 1.3, 43.29], [4.17, 2.92, 42.81], [5.69, 1.3, 40.99], [1.11, 2.93, 40.37], [5.69, 2.93, 39.29], [4.16, 4.55, 38.6], [5.7, 2.96, 36.82], [1.12, 1.31, 36.19], [1.11, 2.95, 35.05], [5.71, 4.58, 34.36], [1.13, 2.81, 32.56], [5.7, 4.53, 32.08], [5.69, 7.79, 43.29], [4.17, 9.41, 42.81], [5.69, 7.79, 40.99], [1.11, 9.41, 40.37], [5.69, 9.41, 39.29], [4.16, 1.31, 38.6], [5.69, 9.39, 36.85], [1.11, 7.78, 36.18], [1.11, 9.4, 35.12], [5.7, 1.3, 34.49], [1.11, 9.45, 32.65], [5.67, 1.29, 32.21]], "relaxed_positions_A": [[5.86, 2.41, 7.77], [3.78, 2.03, 7.11], [0.77, 4.37, 7.58], [2.85, 3.8, 8.07], [5.82, 8.49, 8.95], [3.76, 8.4, 8.25], [3.04, 0.7, 8.71], [0.78, 0.65, 8.61], [3.89, 5.04, 9.55], [0.02, 4.95, 9.58], [0.86, 6.98, 10.03], [3.12, 7.12, 9.99], [6.07, 1.44, 10.61], [3.8, 1.43, 10.73], [0.76, 3.53, 11.13], [3.04, 3.56, 11.09], [6.1, 7.72, 12.01], [3.85, 7.72, 12.02], [0.75, 0.12, 12.33], [3.01, 0.06, 12.37], [6.06, 4.27, 13.12], [3.81, 4.24, 13.18], [3.06, 6.32, 13.57], [0.82, 6.31, 13.59], [3.87, 0.81, 14.32], [0.0, 0.79, 14.34], [0.75, 2.87, 14.73], [3.01, 2.85, 14.79], [6.06, 7.05, 15.55], [3.81, 7.0, 15.58], [0.78, 9.14, 15.92], [3.05, 9.14, 15.92], [6.1, 3.51, 16.81], [3.83, 3.51, 16.81], [0.75, 5.65, 17.15], [3.01, 5.6, 17.18], [6.06, 0.08, 17.94], [3.81, 0.05, 17.99], [3.06, 2.13, 18.39], [0.82, 2.12, 18.41], [3.87, 6.34, 19.14], [0.0, 6.33, 19.16], [0.75, 8.41, 19.55], [3.01, 8.38, 19.61], [6.06, 2.86, 20.36], [3.81, 2.81, 20.39], [0.78, 4.95, 20.73], [3.05, 4.95, 20.74], [6.1, 9.04, 21.62], [3.83, 9.04, 21.63], [0.75, 1.46, 21.96], [3.01, 1.41, 22.0], [6.06, 5.61, 22.75], [3.81, 5.59, 22.81], [3.06, 7.67, 23.2], [0.82, 7.65, 23.22], [3.87, 2.15, 23.95], [0.0, 2.14, 23.97], [0.75, 4.22, 24.36], [3.01, 4.19, 24.42], [0.01, 8.41, 25.18], [3.86, 8.37, 25.17], [0.78, 0.78, 25.6], [3.03, 0.74, 25.51], [0.02, 4.77, 26.53], [3.84, 4.82, 26.42], [0.84, 6.94, 26.7], [3.11, 6.91, 26.78], [5.94, 1.88, 27.3], [3.78, 1.44, 27.55], [3.19, 3.55, 28.17], [0.87, 3.54, 28.28], [4.23, 7.93, 28.51], [0.41, 8.11, 28.54], [1.56, 1.04, 30.57], [3.42, 0.21, 29.41], [0.97, 4.41, 30.47], [4.16, 4.57, 30.84], [1.39, 6.53, 29.96], [4.0, 7.83, 30.63], [2.63, 4.55, 43.29], [1.11, 6.17, 42.81], [2.63, 4.55, 41.0], [4.16, 6.17, 40.38], [2.63, 6.17, 39.3], [1.1, 7.79, 38.6], [2.64, 6.15, 36.85], [4.16, 4.55, 36.09], [4.16, 6.17, 35.08], [2.61, 7.77, 34.47], [4.17, 6.24, 32.67], [2.64, 7.87, 32.2], [2.63, 1.31, 43.29], [1.11, 2.93, 42.81], [2.63, 1.31, 41.0], [4.16, 2.93, 40.38], [2.63, 2.93, 39.3], [1.1, 4.55, 38.6], [2.64, 2.94, 36.83], [4.15, 1.31, 36.17], [4.16, 2.95, 35.06], [2.62, 4.57, 34.38], [4.17, 2.83, 32.67], [2.63, 4.53, 32.05], [2.63, 7.79, 43.29], [1.11, 9.41, 42.81], [2.63, 7.79, 41.0], [4.16, 9.41, 40.38], [2.63, 9.41, 39.3], [1.1, 1.31, 38.6], [2.63, 9.41, 36.85], [4.16, 7.79, 36.17], [4.16, 9.4, 35.09], [2.6, 1.31, 34.43], [4.18, 9.44, 32.66], [2.69, 1.28, 32.02], [5.69, 4.55, 43.29], [4.16, 6.17, 42.81], [5.68, 4.55, 41.0], [1.1, 6.17, 40.38], [5.68, 6.17, 39.3], [4.16, 7.79, 38.6], [5.68, 6.15, 36.84], [1.11, 4.55, 36.13], [1.1, 6.16, 35.1], [5.71, 7.77, 34.45], [1.11, 6.32, 32.41], [5.66, 7.85, 32.12], [5.69, 1.31, 43.29], [4.16, 2.93, 42.81], [5.68, 1.31, 41.0], [1.1, 2.93, 40.38], [5.68, 2.93, 39.3], [4.16, 4.55, 38.6], [5.68, 2.96, 36.84], [1.11, 1.32, 36.18], [1.1, 2.95, 35.07], [5.71, 4.58, 34.39], [1.1, 2.81, 32.55], [5.67, 4.51, 32.11], [5.69, 7.79, 43.29], [4.16, 9.41, 42.81], [5.68, 7.79, 41.0], [1.1, 9.41, 40.38], [5.68, 9.41, 39.3], [4.16, 1.31, 38.6], [5.68, 9.4, 36.86], [1.1, 7.78, 36.18], [1.1, 9.39, 35.11], [5.69, 1.31, 34.5], [1.09, 9.44, 32.65], [5.66, 1.28, 32.23]], "largest_force_eV_per_A": 0.068}, "notes_on_the_results": {"warnings": ["The Fermi level has reached r²SCAN's own valence band, whose carriers hold it back, so the barriers are less sure. The edges are read just behind the relaxed atoms.", "The joined cell has rearranged, moving an atom of S in Cu₃AsS₄ by 1.9 Å, and another search could end elsewhere.", "The crystals have begun to react or mix, and the values include that. These atoms have lost at least half of their shortest bonds to their own crystal, and are bonded to the other: 2 S of Cu₃AsS₄ (from Cu to B) and 1 Cu of Cu₃AsS₄ (from S to B)."]}, "run_times": ["structure search with the learned potential PET-MAD and D3 (152 atoms): 272 s on 16 vCPUs (AMD EPYC).", "r²SCAN+rVV10 potentials and edges of a bulk crystal in our DFT code (16 atoms): 9 s on 16 vCPUs (AMD EPYC).", "HSE06 band edges of a bulk crystal in our DFT code (16 atoms): 26 s on 16 vCPUs (Intel Xeon).", "r²SCAN+rVV10 relaxation of a slab in our DFT code, 3 runs (72 to 152 atoms): 158 to 538 s each on 16 vCPUs (Intel Xeon).", "r²SCAN+rVV10 single point of a slab in our DFT code (152 atoms): 201 s on 60 vCPUs (Intel Xeon).", "r²SCAN+rVV10 single point of a slab in our DFT code, 2 runs (72 to 80 atoms): 83 to 186 s each on 16 vCPUs (Intel Xeon)."]}